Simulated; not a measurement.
{"formula": "Gd5As2O10F", "space_group": "P1", "property": "effective masses", "method": {"name": "r²SCAN without spin–orbit coupling or phonons, as the bare bands' conductivity masses, averaged over each edge's carriers at 300 K", "program": "The DFT code and BoltzTraP2 26.3.1"}, "notes": ["A carrier's mass is the harmonic mean over directions.", "The distance to the next band is the least at one k-point, among the states within 0.1 eV of the edge.", "Spin–orbit coupling on its heavy atoms can change the masses markedly.", "The moments are held in their order, which a real crystal may have lost at 300 K. Another order, even of nearly the same energy, can halve or double a heavy mass.", "Values are capped at 50 mₑ. A heavier mass is only rough, and the interpolation's noise can make it far too light.", "The remaining notes are on the crystal's structure and ground state.", "The gap in r²SCAN is typically 20 to 30% too narrow, by our tests.", "r²SCAN can choose the wrong magnetic order, or give one to a crystal that really has none."], "caution": "Some of these results are doubtful; see the notes after them.", "structure": {"cell": {"a": 5.618, "b": 6.461, "c": 8.921, "alpha": 111.41, "beta": 91.09, "gamma": 114.12}, "sites": [["Gd", "1a", 0, 0, 0], ["Gd", "1a", 0.0186, 0.9747, 0.5749], ["Gd", "1a", 0.2643, 0.4608, 0.4115], ["Gd", "1a", 0.5121, 0.9754, 0.2873], ["Gd", "1a", 0.7685, 0.4798, 0.1593], ["As", "1a", 0.3146, 0.5704, 0.8968], ["As", "1a", 0.732, 0.402, 0.6857], ["O", "1a", 0.1366, 0.6877, 0.0429], ["O", "1a", 0.1461, 0.7423, 0.3776], ["O", "1a", 0.1924, 0.2557, 0.8648], ["O", "1a", 0.3757, 0.2196, 0.1994], ["O", "1a", 0.433, 0.2651, 0.535], ["O", "1a", 0.6113, 0.7007, 0.0469], ["O", "1a", 0.6507, 0.7416, 0.3815], ["O", "1a", 0.8805, 0.7148, 0.7069], ["O", "1a", 0.8949, 0.2222, 0.2242], ["O", "1a", 0.9052, 0.2731, 0.5437], ["F", "1a", 0.6787, 0.1109, 0.9269]], "relaxed_in": "r²SCAN", "starting_structure": "a guess, made by putting other elements into another crystal's structure, and relaxing or resizing it with learned potentials"}, "values": {"electron_mass_mₑ": 4.7, "electron_masses_by_direction_mₑ": {"at 13° from [1−1−1]": 3.0, "at 32° from [111]": 5.3, "along [01−1]": 9.0}, "electron_density_of_states_mass_mₑ": 6.1, "effective_density_of_conduction_states_at_300_K_per_cm3": 3.8e+20, "distance_to_the_next_conduction_band_of_its_spin_eV": 0.07, "hole_mass_mₑ": 8.2, "hole_masses_by_direction_mₑ": {"at 13° from [1−1−1]": 4.3, "at 13° from [111]": 8.0, "at 28° from b": "over 50"}, "hole_density_of_states_mass_mₑ": 6.6, "effective_density_of_valence_states_at_300_K_per_cm3": 4.3e+20, "distance_to_the_next_valence_band_of_its_spin_eV": 0.01}, "ground_state": {"method": "r²SCAN", "program": "dft", "energy_above_hull_meV_per_atom": 0, "magnetic_order": "antiferromagnetic"}, "notes_on_the_results": {"notes": ["Holes: 4.34 mₑ at 13° from [1−1−1], 8.04 at 13° from [111] and 78 at 28° from b, with a harmonic mean of 8.16. Their density-of-states mass, with all bands and valleys, is 6.62 mₑ. At the edge's own wavevector, the next band of its spin lies 0.08 eV lower. Among the states within 0.1 eV of the edge, that vertical distance falls to about 0.01 eV.", "The conduction bottom may be gadolinium's empty 4f level, as it chiefly was in 13 of the 29 crystals with Gd and a gap over 4 eV whose edges we analysed. The electrons' masses then depend strongly on where that level falls, and in one repeat a second code's was nearly three times as heavy.", "The magnetic cell is twice as large as the crystal's primitive cell. That folds the bands, so the next band can be the same one, brought from another wavevector."], "on_the_method": {"known_error": "We have no test on magnets or on bands as narrow as its electrons' and holes', whose masses depend strongly on the functional, and whose real carriers often hop as small polarons."}}, "run_times": {"this_property": ["r²SCAN single point with band energies, 8 runs (36 atoms, 84 k-points, spin-polarised): from 2.7 min (bands at 61 k-points) to 9.1 min (bands at 160 k-points) on 16 vCPUs, summing to 47 min.", "BoltzTraP2, band interpolation and Boltzmann transport (36 atoms, 30 bands, 302 irreducible k-points): 8 s on 4 vCPUs (AMD EPYC).", "Together these used 12 vCPU-hours."]}}